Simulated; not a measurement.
{"formula": "ZrTaSn", "space_group": "P4/nmm", "property": "orbital make-up of the electronic states", "method": {"name": "r²SCAN, with Löwdin's projections of the states", "program": "our DFT code", "known_error": "In our tests on 61 crystals, our DFT code and VASP agreed within 0.05 eV on a centre and 1 point on a share nine times in ten, but another choice of orbitals often changes a share by 10 to 60% of itself, and typically moves a centre by 0.1 eV, or by 0.3 for an early metal's d and 0.7 for a metal's p."}, "notes": ["Our DFT code projects the states on free atoms' orbitals, made orthogonal by Löwdin's method, and our own script averages over energy, so counts and shares are approximate.", "A shell's centre is the mean energy of the middle 80% of its filled states, over all its element's atoms, and its marks are the means around their 10% and 90% points. Its count includes its share of the bonds, so a formally empty shell has one too.", "Energies are from the Fermi level, and states are counted down to −17 eV. A shell may have gaps between its marks, so its centre is a mean and needn't be a level. Weight in a distant band can pull a mark far out, and the centre too.", "Densities of states are of both spins, and are converged to about 5%, except beside narrow peaks and in dips. Those at the Fermi level are averaged over about 0.1 eV, so beside a steep edge they take in its tail.", "The rest of the states lies in shells that aren't named, such as most elements' outer s, or in no orbital, as between the atoms. Most metals' empty p shells aren't projected on, so their neighbours' counts and shares take in part of that weight.", "These states are calculated without spin–orbit coupling, which would split Sn 5p and Ta 5d."], "structure": {"origin_choice": 2, "cell": {"a": 4.009, "c": 7.888}, "sites": [["Zr", "2c", 0.25, 0.25, 0.3595], ["Ta", "2a", 0.75, 0.25, 0], ["Sn", "2c", 0.25, 0.25, 0.7342]], "relaxed_in": "r²SCAN", "starting_structure": "a guess, made by putting other elements into a known structure and scaling its cell"}, "values": {"filled_shells": {"Zr 4d": {"electrons_per_atom": 3.1, "centre_eV": -1.79, "lower_mark_eV": -5.1, "upper_mark_eV": -0.4}, "Ta 5d": {"electrons_per_atom": 4.1, "centre_eV": -2.02, "lower_mark_eV": -4.8, "upper_mark_eV": -0.6}, "Sn 5s": {"electrons_per_atom": 1.3, "centre_eV": -8.29, "lower_mark_eV": -9.3, "upper_mark_eV": -5.6}, "Sn 5p": {"electrons_per_atom": 3.0, "centre_eV": -3.05, "lower_mark_eV": -4.9, "upper_mark_eV": -1.4}}, "states_at_the_fermi_level_per_eV_per_atom": 0.45, "mean_states_per_eV_per_atom_in_ranges_from_the_fermi_level": {"−1.5 to 0 eV": 0.74, "−0.3 to 0 eV": 0.46, "0 to 0.3 eV": 0.45, "0 to 1.5 eV": 0.55}, "shares_at_the_fermi_level_percent": {"Zr 4d": 47, "Ta 5d": 44, "Sn 5p": 5, "the rest": 4}, "states_at_the_fermi_level_per_eV_per_atom_of_its_element": {"Zr 4d": 0.64, "Ta 5d": 0.6, "Sn 5s": 0.004, "Sn 5p": 0.062}}, "ground_state": {"method": "r²SCAN", "program": "our DFT code", "energy_above_hull_meV_per_atom": 41, "magnetic_order": "none"}, "notes_on_the_results": {"notes": ["Within 1.5 eV of the Fermi level the density of states, per eV and atom and averaged over about 0.1 eV, is highest (1.04) at −0.90 eV. Within 1.5 eV of the Fermi level it is lowest (0.41) at +0.45 eV."]}, "run_times": {"this_property": ["Our DFT code, r²SCAN single point with density of states (6 atoms, 405 k-points, 2,304-point k-mesh for the density of states): 46 s on 4 vCPUs (Intel Xeon)."]}}